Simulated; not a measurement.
{"material": "Pm-3m TbMg(110) on I-42m Ag₂BaGeS₄(110)", "family": "metals on semiconductors and insulators", "design": {"substrate": "Ag2BaGeS4", "film": "TbMg", "fit": 1}, "method": "One abrupt interface between two stoichiometric slabs in vacuum, at 0 K, with the film strained to the substrate. Indices are on the axes of each space group's standard setting. Each crystal was relaxed beforehand in r²SCAN+rVV10 in VASP. The learned potential PET-MAD ranked its faces and endings, and with D3 chose the arrangement, and but for magnetic metals and some other magnets set the film's thinning and inner displacements and each slab's far face, which DFT holds as they are. r²SCAN+rVV10 in our DFT code (PAW, 480 eV, dipole correction) relaxed up to 6 Å on each side of the interface, and the same atoms of each slab alone, for up to three pairs of endings. The values are those of the pair with the highest work of separation less the cost of its two cuts, which is the potential's less what the bare slabs gain in DFT. Band edges are those of the unstrained bulk crystals in HSE06, plus any spin–orbit shift from r²SCAN in VASP, lined up by the atoms' potentials in each slab's middle, and followed to the interface along any field there.", "check_against_measurements": {"summary": "The barriers were compared with published measurements on 249 pairs, whatever face was measured and with a pair's two barriers related by its measured gap, and were 0.45 eV off for electrons and 0.53 for holes (root mean square), with the largest misses on wide gaps. Their differences between two substrates under one metal beat predicting none, though for electrons only narrowly without the gaps of over 5 eV, but those between two metals on one substrate didn't: they were 0.44 eV off against 0.38, though 70% of those measured at 0.2 eV or more had the right sign. The works were compared with those of 62 pairs, mostly from liquid drops on ceramics or glass and then raised by 28% (the median by which the solid metals' calculated surface energies exceed their liquids' measured surface tensions), and were 0.76 J/m² too high on average, most of all on nitrides, SiC and diamond, and their differences were worse than predicting none (1.04 against 0.54 J/m²). The dipole is unchecked. Where two metals' barriers were calculated to differ by 0.65 eV or more, the measured difference was typically a third of that, so a ranking of metals is the calculation's, and may not hold in real contacts. The 25 electron barriers that were calculated at 0.6 eV or less, with 1.5 eV or more for holes, were 0.5 eV too low on average. About a fifth of the library was added after this comparison: most of its magnets, ordered alloys and semimetals, every crystal of over 24 atoms, and those with Pr, Nd or a noble gas. Eleven electron barriers with those metals, seven of them Cr's, were then 0.77 eV off, or 0.43 without Cr on BN, which was 2.2 eV too low. Three more were stopped unfinished.", "properties": {"electron barrier": {"bar": "missed, with an error in a change of substrate of 0.63 eV, against a bar of 0.40 and 1.31 for predicting no change", "least_change_taken_as_resolved": "0.65 eV"}, "hole barrier": {"bar": "missed, with an error in a change of substrate of 0.80 eV, against a bar of 0.40 and 1.71 for predicting no change", "least_change_taken_as_resolved": "0.8 eV"}}, "failed": {"a barrier's change between two metals on one substrate": "an error of 0.44 eV, against a bar of 0.40 and 0.38 for predicting no change", "work of separation": "an error in a change of 1.04 J/m², against a bar of 0.45 and 0.54 for predicting no change"}}, "known_limit": "Against measurements of liquid metals on crystals with a gap, this method's works of separation did worse than predicting no change. They are those of ideal, clean faces, and can be many times the measured ones, above all on diamond, SiC and nitrides. Where our DFT code holds a lanthanide's 4f shell in the core, it uses pslibrary's PAW files with an added f projector. That projector was set by agreement with VASP, so a repeat in VASP isn't wholly independent. Our DFT code often warns that a k-mesh, which is shifted off Γ, lacks the crystal's symmetry. For 107 bulk crystals with that warning, the HSE06 gaps were within 0.1 eV of VASP's. Its effect on the slabs is untested.", "warnings": ["The 4f electrons of Tb are held in the core, as for a trivalent atom, by pslibrary's PAW files with an added f projector that was set by agreement with VASP.", "Nothing tests how far the two crystals would react in time, or whether this interface could be grown. Other faces, endings or oxygen contents can give very different values."], "caution": "Some of these results are doubtful; see the notes after them.", "substrate": {"formula": "Ag2BaGeS4", "space_group": "I-42m", "lattice_lengths_A": [6.813, 6.813, 8.001], "face": "(110)", "cells_in_the_ending": 1, "outer_planes_before_relaxing": "Ag, S at 0.6 Å, BaGeS₂ at 2.4 Å (the cut goes through a plane of Ag₂, and leaves it partly filled, with Ag)", "on_the_relaxed_bare_face": "each element's outermost atom lies at a depth of 0.0 Å for S, 0.1 Å for Ag, 1.8 Å for Ge and 2.0 Å for Ba", "hse06_gap_eV": 1.63, "r2scan_rvv10_gap_without_spin_orbit_coupling_eV": 0.98, "spin_orbit_coupling_included": true, "bare_ionisation_energy_eV": 4.81, "bare_electron_affinity_eV": 3.19}, "film": {"formula": "TbMg", "space_group": "Pm-3m", "lattice_lengths_A": [3.788, 3.788, 3.788], "face": "(110)", "cells_in_the_ending": 1, "outer_planes_before_relaxing": "TbMg, TbMg at 2.7 Å", "on_the_relaxed_bare_face": "each element's outermost atom lies at a depth of 0.0 Å for Mg and 0.1 Å for Tb", "note": "The lattice lengths are the unstrained crystal's, and the bare levels the strained film's.", "bare_work_function_eV": 3.74}, "fit": "4 cells of TbMg(110) on 2 of Ag₂BaGeS₄(110), with [1-1-1] along [1-1-1], in 77.1 Å² and 120 atoms; the film is strained by −0.3% and −4.7% in the plane and +0.5% along its normal", "values": {"electron_barrier_eV": 0.36, "hole_barrier_eV": 1.26, "work_of_separation_J_per_m2": 1.96, "shortest_distance_across_A": 2.37, "interface_dipole_eV": 0.19}, "standard_errors": {}, "definitions": {"electron_barrier_eV": "The substrate's conduction edge less the Fermi level.", "hole_barrier_eV": "The Fermi level less the substrate's valence edge.", "work_of_separation_J_per_m2": "The energy to part the interface into two relaxed slabs, with the film still strained.", "shortest_distance_across_A": "The shortest distance between an atom of the substrate and one of the film.", "interface_dipole_eV": "How far joining raises the film's levels against the substrate's, from where a common vacuum level puts them."}, "search": ["the learned potential PET-MAD, with D3's dispersion, relaxed 32 placings, and has a work of separation of 1.96 J/m² for this one", "Ag₂BaGeS₄ ends, before relaxing and in one cell of its face, in Ag, S at 0.6 Å, BaGeS₂ at 2.4 Å (the cut goes through a plane of Ag₂, and leaves it partly filled, with Ag)", "TbMg ends, before relaxing and in one cell of its face, in TbMg, TbMg at 2.7 Å", "the potential has no spin, and was given Y in place of Tb"], "other_endings": [], "bonding": "shortest distance across 2.37 Å (Mg–S, the film's atom first); contacts within 1.17 times their covalent radii and 0.7 Å of both atoms' shortest: Mg–S 2.6 per nm² at 2.37–2.40 Å, Tb–S 9.1 per nm² at 2.57–2.98 Å, Mg–Ag 3.9 per nm² at 2.66–2.92 Å, Tb–Ag 5.2 per nm² at 2.86–3.10 Å", "structure": {"cell_A": [[6.262, 0.0, 0.0], [-2.3, 12.311, 0.0], [0.0, 0.0, 50.4]], "symbols": "Ag S Ba Ge S S S Ag Ag S Ba Ge S S S Ag Ag S Ba Ge S S S Ag Ag S Ba Ge S S S Ag Ag S Ba Ge S S S Ag Ag S Ba Ge S S S Ag Ag S Ba Ge S S S Ag Ag S Ba Ge S S S Ag Ag S Ba Ge S S S Ag Ag S Ba Ge S S S Ag Tb Mg Tb Mg Tb Mg Tb Mg Tb Mg Tb Mg Tb Mg Tb Mg Tb Mg Tb Mg Tb Mg Tb Mg Tb Mg Tb Mg Tb Mg Tb Mg Tb Mg Tb Mg Tb Mg Tb Mg", "substrate_atoms": 80, "positions_from_the_learned_potential_A": [[1.85, 6.5, 7.41], [1.58, 2.25, 7.26], [-2.24, 12.25, 9.26], [2.55, 2.98, 9.11], [2.07, 5.14, 9.33], [4.76, 2.8, 9.09], [1.74, 2.07, 10.99], [5.38, 2.73, 11.53], [3.39, 0.32, 11.67], [4.32, 5.16, 12.19], [2.56, 3.08, 14.0], [0.0, 0.0, 14.0], [5.65, 2.13, 14.0], [1.06, 5.95, 14.0], [4.31, 5.19, 15.83], [3.13, 0.0, 16.41], [-0.57, 3.08, 16.41], [1.76, 2.12, 16.99], [0.0, 0.0, 18.82], [2.56, 3.08, 18.82], [1.95, 5.21, 18.82], [4.76, 2.87, 18.82], [1.76, 2.12, 20.64], [-0.57, 3.08, 21.22], [3.13, 0.0, 21.22], [4.31, 5.19, 21.8], [2.56, 3.08, 23.63], [0.0, 0.0, 23.63], [5.65, 2.13, 23.63], [1.06, 5.95, 23.63], [4.33, 5.17, 25.51], [3.09, 0.2, 25.92], [-0.1, 3.54, 25.88], [1.9, 2.35, 26.71], [6.11, 0.29, 28.19], [2.03, 2.99, 29.01], [1.82, 5.27, 28.47], [4.42, 3.22, 29.93], [1.37, 3.37, 32.07], [2.33, 6.74, 30.43], [3.0, 0.35, 7.41], [0.43, 8.4, 7.26], [-1.09, 6.09, 9.26], [1.4, 9.14, 9.11], [0.92, 11.29, 9.33], [3.61, 8.95, 9.09], [0.59, 8.23, 10.99], [4.23, 8.88, 11.53], [2.24, 6.48, 11.67], [3.18, 11.31, 12.19], [1.41, 9.23, 14.0], [-1.15, 6.16, 14.0], [4.5, 8.29, 14.0], [-0.09, 12.1, 14.0], [3.16, 11.35, 15.83], [1.98, 6.16, 16.41], [-1.72, 9.23, 16.41], [0.61, 8.27, 16.99], [-1.15, 6.16, 18.82], [1.41, 9.23, 18.82], [0.8, 11.36, 18.82], [3.61, 9.03, 18.82], [0.61, 8.27, 20.64], [-1.72, 9.23, 21.22], [1.98, 6.16, 21.22], [3.16, 11.35, 21.8], [1.41, 9.23, 23.63], [-1.15, 6.16, 23.63], [4.5, 8.29, 23.63], [-0.09, 12.1, 23.63], [3.12, 11.36, 25.46], [1.79, 6.01, 26.06], [4.42, 9.26, 26.17], [0.5, 8.33, 26.66], [5.04, 6.25, 28.42], [1.22, 9.45, 28.43], [0.56, 11.58, 28.27], [3.4, 9.3, 28.67], [0.05, 8.69, 30.33], [3.4, 0.32, 30.46], [3.55, 5.03, 43.03], [4.54, 8.11, 43.14], [-0.65, 6.57, 40.47], [2.48, 6.57, 40.39], [3.56, 5.04, 37.73], [4.55, 8.11, 37.73], [-0.69, 6.66, 35.04], [2.47, 6.39, 34.98], [3.54, 4.73, 32.15], [4.41, 7.75, 32.15], [1.41, 8.11, 43.03], [2.4, 11.19, 43.14], [3.47, 9.65, 40.47], [0.34, 9.65, 40.39], [1.41, 8.11, 37.73], [2.41, 11.19, 37.73], [3.5, 9.56, 35.0], [0.3, 9.89, 35.02], [1.4, 8.3, 32.64], [2.3, 11.29, 32.56], [-0.73, 11.19, 43.03], [2.56, 1.96, 43.14], [3.63, 0.42, 40.47], [0.5, 0.42, 40.39], [-0.73, 11.19, 37.73], [2.56, 1.96, 37.73], [3.76, 0.45, 35.27], [0.6, 0.26, 34.82], [-0.9, 10.8, 31.85], [2.5, 1.35, 32.72], [5.69, 1.96, 43.03], [0.42, 5.04, 43.14], [1.49, 3.5, 40.47], [4.62, 3.5, 40.39], [5.7, 1.96, 37.73], [0.42, 5.04, 37.73], [1.35, 3.42, 34.92], [4.5, 3.53, 34.96], [5.55, 1.87, 32.06], [0.37, 5.51, 32.35]], "relaxed_positions_A": [[1.85, 6.5, 7.41], [1.58, 2.25, 7.26], [-2.24, 12.25, 9.26], [2.55, 2.98, 9.11], [2.07, 5.14, 9.33], [4.76, 2.8, 9.09], [1.74, 2.07, 10.99], [5.38, 2.73, 11.53], [3.39, 0.32, 11.67], [4.32, 5.16, 12.19], [2.56, 3.08, 14.0], [0.0, 0.0, 14.0], [5.65, 2.13, 14.0], [1.06, 5.95, 14.0], [4.31, 5.19, 15.83], [3.13, 0.0, 16.41], [-0.57, 3.08, 16.41], [1.76, 2.12, 16.99], [0.0, 0.0, 18.82], [2.56, 3.08, 18.82], [1.95, 5.21, 18.82], [4.76, 2.87, 18.82], [1.76, 2.12, 20.64], [-0.57, 3.08, 21.22], [3.13, 0.0, 21.22], [4.31, 5.19, 21.8], [2.56, 3.08, 23.63], [0.0, 0.0, 23.63], [5.65, 2.13, 23.63], [1.06, 5.95, 23.63], [4.32, 5.18, 25.48], [3.07, 0.21, 25.93], [-0.09, 3.57, 25.9], [1.91, 2.39, 26.68], [6.13, 0.31, 28.22], [2.09, 3.05, 29.01], [1.84, 5.32, 28.46], [4.46, 3.25, 29.93], [1.36, 3.33, 31.96], [2.32, 6.76, 30.45], [3.0, 0.35, 7.41], [0.43, 8.4, 7.26], [-1.09, 6.09, 9.26], [1.4, 9.14, 9.11], [0.92, 11.29, 9.33], [3.61, 8.95, 9.09], [0.59, 8.23, 10.99], [4.23, 8.88, 11.53], [2.24, 6.48, 11.67], [3.18, 11.31, 12.19], [1.41, 9.23, 14.0], [-1.15, 6.16, 14.0], [4.5, 8.29, 14.0], [-0.09, 12.1, 14.0], [3.16, 11.35, 15.83], [1.98, 6.16, 16.41], [-1.72, 9.23, 16.41], [0.61, 8.27, 16.99], [-1.15, 6.16, 18.82], [1.41, 9.23, 18.82], [0.8, 11.36, 18.82], [3.61, 9.03, 18.82], [0.61, 8.27, 20.64], [-1.72, 9.23, 21.22], [1.98, 6.16, 21.22], [3.16, 11.35, 21.8], [1.41, 9.23, 23.63], [-1.15, 6.16, 23.63], [4.5, 8.29, 23.63], [-0.09, 12.1, 23.63], [3.11, 11.36, 25.44], [1.76, 5.97, 26.05], [4.47, 9.3, 26.18], [0.53, 8.36, 26.64], [5.03, 6.29, 28.45], [1.28, 9.47, 28.42], [0.59, 11.6, 28.26], [3.46, 9.33, 28.61], [0.14, 8.69, 30.27], [3.44, 0.25, 30.5], [3.52, 4.98, 43.11], [4.51, 8.06, 43.23], [-0.68, 6.52, 40.56], [2.45, 6.52, 40.48], [3.52, 4.99, 37.82], [4.51, 8.06, 37.82], [-0.75, 6.6, 35.14], [2.43, 6.36, 35.03], [3.5, 4.74, 32.16], [4.36, 7.75, 32.27], [1.38, 8.06, 43.11], [2.37, 11.14, 43.23], [3.44, 9.6, 40.56], [0.31, 9.6, 40.48], [1.38, 8.06, 37.82], [2.37, 11.14, 37.82], [3.46, 9.51, 35.05], [0.27, 9.79, 35.13], [1.36, 8.22, 32.71], [2.35, 11.21, 32.56], [-0.77, 11.14, 43.11], [2.53, 1.91, 43.23], [3.6, 0.37, 40.56], [0.47, 0.37, 40.48], [-0.76, 11.14, 37.82], [2.53, 1.91, 37.82], [3.72, 0.41, 35.33], [0.55, 0.24, 34.85], [-0.87, 10.75, 31.94], [2.44, 1.33, 32.71], [5.66, 1.91, 43.11], [0.38, 4.99, 43.23], [1.46, 3.45, 40.56], [4.59, 3.45, 40.48], [5.66, 1.91, 37.82], [0.39, 4.99, 37.82], [1.39, 3.37, 34.94], [4.53, 3.48, 35.0], [5.52, 1.85, 32.14], [0.3, 5.38, 32.52]], "largest_force_eV_per_A": 0.049}, "notes_on_the_results": {"warnings": ["Ag₂BaGeS₄'s bare levels, and so the dipole, are those of its partly filled plane, and may be far from a real surface's. So may the line-up, where the crystals hardly bond.", "The joined cell has rearranged, moving an atom of S in Ag₂BaGeS₄ by 2.1 Å, and another search could end elsewhere.", "The crystals have begun to react or mix, and the values include that. These atoms have lost at least half of their shortest bonds to their own crystal, and are bonded to the other: 1 S of Ag₂BaGeS₄ (from Ge to Mg)."]}, "run_times": ["structure search with the learned potential PET-MAD and D3 (120 atoms): 265 s on 16 vCPUs (AMD EPYC).", "r²SCAN+rVV10 potentials and edges of a bulk crystal in our DFT code (8 atoms): 5 s on 16 vCPUs (AMD EPYC).", "HSE06 band edges of a bulk crystal in our DFT code (8 atoms): 12 s on 16 vCPUs (AMD EPYC).", "r²SCAN+rVV10 relaxation of a slab in our DFT code, 3 runs (40 to 120 atoms): 60 to 1,104 s each on 16 vCPUs (Intel Xeon).", "r²SCAN+rVV10 single point of a slab in our DFT code, 3 runs (40 to 120 atoms): 116 to 525 s each on 16 vCPUs (Intel Xeon)."]}